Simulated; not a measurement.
{"formula": "K2GeTe3O12", "space_group": "R-3m", "property": "orbital make-up of the electronic states", "method": {"name": "r²SCAN, with Löwdin's projections of the states", "program": "our DFT code", "known_error": "In our tests on 61 crystals, our DFT code and VASP agreed within 0.05 eV on a centre and 1 point on a share nine times in ten, but another choice of orbitals often changes a share by 10 to 60% of itself, and typically moves a centre by 0.1 eV, or by 0.3 for an early metal's d and 0.7 for a metal's p."}, "notes": ["Our DFT code projects the states on free atoms' orbitals, made orthogonal by Löwdin's method, and our own script averages over energy, so counts and shares are approximate.", "A shell's centre is the mean energy of the middle 80% of its filled states, over all its element's atoms, and its marks are the means around their 10% and 90% points. Its count includes its share of the bonds, so a formally empty shell has one too.", "What a shell has below the lowest energy that is counted, as in the 2s bands of N, O and F, is left out, so its count can be short.", "Energies are from the valence-band top, and states are counted down to −12 eV, or −17 for K 3p, Ge 4s and Te 5s. A shell may have gaps between its marks, so its centre is a mean and needn't be a level. Weight in a distant band can pull a mark far out, and the centre too.", "The shares of the highest filled and the lowest empty state are means over any states that are degenerate with them. Those within 0.3 eV can differ, since a flatter band nearby can outweigh that state.", "The rest of the states lies in shells that aren't named, such as most elements' outer s, or in no orbital, as between the atoms. Most metals' empty p shells aren't projected on, so their neighbours' counts and shares take in part of that weight.", "These states are calculated without spin–orbit coupling, which would split Te 5p.", "The remaining notes are on the crystal's structure and ground state.", "The gap in r²SCAN is typically 20 to 30% too narrow, by our tests."], "values": {"filled_shells": {"K 3p": {"electrons_per_atom": 6.0, "centre_eV": -11.42, "lower_mark_eV": -11.5, "upper_mark_eV": -11.4}, "Ge 4s": {"electrons_per_atom": 0.5, "centre_eV": -8.13, "lower_mark_eV": -10.7, "upper_mark_eV": -4.7}, "Ge 4p": {"electrons_per_atom": 1.0, "centre_eV": -5.1, "lower_mark_eV": -9.0, "upper_mark_eV": -2.6}, "Te 5s": {"electrons_per_atom": 0.7, "centre_eV": -10.06, "lower_mark_eV": -11.3, "upper_mark_eV": -5.9}, "Te 5p": {"electrons_per_atom": 1.3, "centre_eV": -5.92, "lower_mark_eV": -8.7, "upper_mark_eV": -3.2}, "O 2p": {"electrons_per_atom": 5.0, "centre_eV": -2.55, "lower_mark_eV": -6.8, "upper_mark_eV": -0.6}}, "shares_within_0.3_eV_of_the_valence_band_top_percent": {"O 2p": 98, "Te 5p": 1, "the rest": 2}, "shares_within_0.3_eV_of_the_conduction_band_bottom_percent": {"O 2p": 35, "Te 5s": 33, "Ge 4s": 7, "the rest": 25}, "shares_of_the_highest_filled_state_percent": {"O 2p": 98, "the rest": 1}, "shares_of_the_lowest_empty_state_percent": {"Te 5s": 33, "O 2p": 32, "Ge 4s": 7, "the rest": 27}}, "structure": {"cell": {"a": 7.138, "c": 16.85}, "sites": [["K", "6c", 0, 0, 0.3654], ["Ge", "3a", 0, 0, 0], ["Te", "9d", 0.5, 0, 0.5], ["O", "18h", 0.1288, 0.8712, 0.9409], ["O", "18h", 0.1317, 0.8683, 0.1953]], "relaxed_in": "r²SCAN", "starting_structure": "a guess, made by putting other elements into another crystal's structure, and relaxing or resizing it with learned potentials"}, "ground_state": {"method": "r²SCAN", "program": "our DFT code", "energy_above_hull_meV_per_atom": 0, "magnetic_order": "none"}, "notes_on_the_results": {"notes": ["The highest energy at which K 3p holds most of the states is −11.36 eV, and the next band begins 0.05 eV above that."]}, "run_times": {"this_property": ["Our DFT code, r²SCAN single point with density of states (18 atoms, 5×5×5 k-mesh, 10×10×10 k-mesh for the density of states): 23 s on 16 vCPUs (Intel Xeon)."]}}